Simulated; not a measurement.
{"material": "I4/mcm Co₂B(101) on F-43m BAs(110)", "family": "metals on semiconductors and insulators", "design": {"substrate": "BAs", "film": "Co2B", "fit": 1}, "method": "One abrupt interface between two stoichiometric slabs in vacuum, at 0 K, with the film strained to the substrate. Indices are on the axes of each space group's standard setting. Each crystal was relaxed beforehand in r²SCAN+rVV10 in VASP. The learned potential PET-MAD ranked its faces and endings, and with D3 chose the arrangement, and but for magnetic metals and some other magnets set the film's thinning and inner displacements and each slab's far face, which DFT holds as they are. r²SCAN+rVV10 in our DFT code (PAW, 480 eV, dipole correction) relaxed up to 6 Å on each side of the interface, and the same atoms of each slab alone, for up to three pairs of endings. The values are those of the pair with the highest work of separation less the cost of its two cuts, which is the potential's less what the bare slabs gain in DFT. Band edges are those of the unstrained bulk crystals in HSE06, plus any spin–orbit shift from r²SCAN in VASP, lined up by the atoms' potentials in each slab's middle, and followed to the interface along any field there.", "check_against_measurements": {"summary": "The barriers were compared with published measurements on 249 pairs, whatever face was measured and with a pair's two barriers related by its measured gap, and were 0.45 eV off for electrons and 0.53 for holes (root mean square), with the largest misses on wide gaps. Their differences between two substrates under one metal beat predicting none, though for electrons only narrowly without the gaps of over 5 eV, but those between two metals on one substrate didn't: they were 0.44 eV off against 0.38, though 70% of those measured at 0.2 eV or more had the right sign. The works were compared with those of 62 pairs, mostly from liquid drops on ceramics or glass and then raised by 28% (the median by which the solid metals' calculated surface energies exceed their liquids' measured surface tensions), and were 0.76 J/m² too high on average, most of all on nitrides, SiC and diamond, and their differences were worse than predicting none (1.04 against 0.54 J/m²). The dipole is unchecked. Where two metals' barriers were calculated to differ by 0.65 eV or more, the measured difference was typically a third of that, so a ranking of metals is the calculation's, and may not hold in real contacts. The 25 electron barriers that were calculated at 0.6 eV or less, with 1.5 eV or more for holes, were 0.5 eV too low on average. About a fifth of the library was added after this comparison: most of its magnets, ordered alloys and semimetals, every crystal of over 24 atoms, and those with Pr, Nd or a noble gas. Eleven electron barriers with those metals, seven of them Cr's, were then 0.77 eV off, or 0.43 without Cr on BN, which was 2.2 eV too low. Three more were stopped unfinished.", "properties": {"electron barrier": {"bar": "missed, with an error in a change of substrate of 0.63 eV, against a bar of 0.40 and 1.31 for predicting no change", "least_change_taken_as_resolved": "0.65 eV"}, "hole barrier": {"bar": "missed, with an error in a change of substrate of 0.80 eV, against a bar of 0.40 and 1.71 for predicting no change", "least_change_taken_as_resolved": "0.8 eV"}}, "failed": {"a barrier's change between two metals on one substrate": "an error of 0.44 eV, against a bar of 0.40 and 0.38 for predicting no change", "work of separation": "an error in a change of 1.04 J/m², against a bar of 0.45 and 0.54 for predicting no change"}}, "known_limit": "Against measurements of liquid metals on crystals with a gap, this method's works of separation did worse than predicting no change. They are those of ideal, clean faces, and can be many times the measured ones, above all on diamond, SiC and nitrides. Our DFT code often warns that a k-mesh, which is shifted off Γ, lacks the crystal's symmetry. For 107 bulk crystals with that warning, the HSE06 gaps were within 0.1 eV of VASP's. Its effect on the slabs is untested.", "warnings": ["Nothing tests how far the two crystals would react in time, or whether this interface could be grown. Other faces, endings or oxygen contents can give very different values."], "caution": "Some of these results are doubtful; see the notes after them.", "substrate": {"formula": "BAs", "space_group": "F-43m", "lattice_lengths_A": [4.78, 4.78, 4.78], "face": "(110)", "cells_in_the_ending": 1, "outer_planes_before_relaxing": "BAs, BAs at 1.7 Å", "on_the_relaxed_bare_face": "each element's outermost atom lies at a depth of 0.0 Å for As and 0.5 Å for B", "hse06_gap_eV": 1.75, "r2scan_rvv10_gap_without_spin_orbit_coupling_eV": 1.34, "spin_orbit_coupling_included": true, "bare_ionisation_energy_eV": 5.45, "bare_electron_affinity_eV": 3.69}, "film": {"formula": "Co2B", "space_group": "I4/mcm", "lattice_lengths_A": [4.914, 4.914, 4.244], "face": "(101)", "cells_in_the_ending": 1, "outer_planes_before_relaxing": "CoB, Co at 0.5 Å, CoB at 1.7 Å, Co at 2.1 Å", "on_the_relaxed_bare_face": "each element's outermost atom lies at a depth of 0.0 Å for Co and 0.3 Å for B", "note": "The lattice lengths are the unstrained crystal's, and the bare levels the strained film's.", "bare_work_function_eV": 4.55}, "fit": "2 cells of Co₂B(101) on 2 of BAs(110), with [010] along [001], in 32.3 Å² and 98 atoms; the film is strained by +4.1% and −2.7% in the plane and −0.8% along its normal", "values": {"electron_barrier_eV": 1.25, "hole_barrier_eV": 0.51, "work_of_separation_J_per_m2": 2.51, "shortest_distance_across_A": 2.0, "interface_dipole_eV": -0.39}, "standard_errors": {}, "definitions": {"electron_barrier_eV": "The substrate's conduction edge less the Fermi level.", "hole_barrier_eV": "The Fermi level less the substrate's valence edge.", "work_of_separation_J_per_m2": "The energy to part the interface into two relaxed slabs, with the film still strained.", "shortest_distance_across_A": "The shortest distance between an atom of the substrate and one of the film.", "interface_dipole_eV": "How far joining raises the film's levels against the substrate's, from where a common vacuum level puts them."}, "search": ["the learned potential PET-MAD, with D3's dispersion, relaxed 32 placings, and has a work of separation of 2.62 J/m² for this one", "BAs ends, before relaxing and in one cell of its face, in BAs, BAs at 1.7 Å", "Co₂B ends, before relaxing and in one cell of its face, in CoB, Co at 0.5 Å, CoB at 1.7 Å, Co at 2.1 Å", "the potential has no spin, and was given Ni in place of Co", "in the search, ferromagnetic Co₂B kept its bulk's structure throughout"], "other_endings": [], "bonding": "shortest distance across 2.00 Å (Co–B, the film's atom first); contacts within 1.17 times their covalent radii and 0.7 Å of both atoms' shortest: Co–B 12.4 per nm² at 2.00–2.39 Å, B–As 3.1 per nm² at 2.14 Å, Co–As 9.3 per nm² at 2.34–2.40 Å", "structure": {"cell_A": [[0.0, 4.78, 0.0], [-6.761, 0.0, 0.0], [0.0, 0.0, 48.0]], "symbols": "B As B As B As B As B As B As B As B As B As B As B As B As B As B As B As B As B As B As B As B As B As B As B As B As B As B As B As B As Co B Co Co B Co Co B Co Co B Co Co B Co Co B Co Co B Co Co B Co Co B Co Co B Co Co B Co Co B Co Co B Co Co B Co", "substrate_atoms": 56, "positions_from_the_learned_potential_A": [[-1.69, 2.12, 7.68], [-3.38, 1.12, 7.15], [-3.38, 4.78, 8.98], [-1.69, 3.61, 8.99], [-1.69, 2.38, 10.69], [-3.38, 1.19, 10.68], [-3.38, 0.0, 12.37], [-1.69, 3.59, 12.37], [-1.69, 2.39, 14.06], [-3.38, 1.2, 14.06], [-3.38, 0.0, 15.75], [-1.69, 3.59, 15.75], [-1.69, 2.39, 17.44], [-3.38, 1.2, 17.44], [-3.38, 4.78, 19.13], [-1.69, 3.59, 19.13], [-1.69, 2.39, 20.82], [-3.38, 1.2, 20.82], [-3.38, 0.0, 22.51], [-1.69, 3.59, 22.51], [-1.69, 2.39, 24.2], [-3.38, 1.2, 24.2], [-3.38, 4.77, 25.88], [-1.69, 3.59, 25.87], [-1.68, 2.35, 27.5], [-3.38, 1.22, 27.56], [-3.37, 4.78, 29.2], [-1.73, 3.54, 29.14], [-5.07, 2.12, 7.68], [-0.0, 1.12, 7.15], [-0.0, 4.78, 8.98], [-5.07, 3.61, 8.99], [-5.07, 2.38, 10.69], [-6.76, 1.19, 10.68], [0.0, 0.0, 12.37], [-5.07, 3.59, 12.37], [-5.07, 2.39, 14.06], [0.0, 1.2, 14.06], [0.0, 0.0, 15.75], [-5.07, 3.59, 15.75], [-5.07, 2.39, 17.44], [0.0, 1.2, 17.44], [0.0, 4.78, 19.13], [-5.07, 3.59, 19.13], [-5.07, 2.39, 20.82], [0.0, 1.2, 20.82], [0.0, 0.0, 22.51], [-5.07, 3.59, 22.51], [-5.07, 2.39, 24.2], [0.0, 1.2, 24.2], [-6.76, 4.77, 25.9], [-5.07, 3.59, 25.87], [-5.08, 2.38, 27.54], [-6.76, 1.2, 27.61], [-0.12, 0.16, 29.36], [-5.05, 3.63, 29.15], [-4.53, 3.56, 40.85], [-3.16, 0.37, 40.59], [-5.16, 1.17, 40.33], [-3.09, 1.95, 39.26], [-1.71, 0.37, 39.0], [-3.72, 4.34, 38.74], [-5.02, 1.17, 37.66], [-0.27, 0.37, 37.4], [-2.28, 1.17, 37.14], [-3.58, 4.34, 36.07], [-5.59, 0.37, 35.81], [-4.21, 1.95, 35.55], [-2.14, 1.17, 34.48], [-4.14, 0.37, 34.22], [-6.15, 1.17, 33.96], [-4.07, 1.95, 32.88], [-2.7, 0.37, 32.62], [-4.7, 4.34, 32.36], [-6.01, 1.17, 31.29], [-1.25, 0.37, 31.03], [-3.26, 1.17, 30.77], [-1.15, 1.17, 40.85], [-6.54, 2.76, 40.59], [-1.78, 3.56, 40.33], [-6.47, 4.34, 39.26], [-5.09, 2.76, 39.0], [-0.34, 1.95, 38.74], [-1.64, 3.56, 37.66], [-3.65, 2.76, 37.4], [-5.66, 3.56, 37.14], [-0.2, 1.95, 36.07], [-2.21, 2.76, 35.81], [-0.83, 4.34, 35.55], [-5.52, 3.56, 34.48], [-0.76, 2.76, 34.22], [-2.77, 3.56, 33.96], [-0.69, 4.34, 32.88], [-6.08, 2.76, 32.62], [-1.32, 1.95, 32.36], [-2.63, 3.56, 31.29], [-4.63, 2.76, 31.03], [-6.64, 3.56, 30.77]], "relaxed_positions_A": [[-1.69, 2.12, 7.68], [-3.38, 1.12, 7.15], [-3.38, 4.78, 8.98], [-1.69, 3.61, 8.99], [-1.69, 2.38, 10.69], [-3.38, 1.19, 10.68], [-3.38, 0.0, 12.37], [-1.69, 3.59, 12.37], [-1.69, 2.39, 14.06], [-3.38, 1.2, 14.06], [-3.38, 0.0, 15.75], [-1.69, 3.59, 15.75], [-1.69, 2.39, 17.44], [-3.38, 1.2, 17.44], [-3.38, 4.78, 19.13], [-1.69, 3.59, 19.13], [-1.69, 2.39, 20.82], [-3.38, 1.2, 20.82], [-3.38, 0.0, 22.51], [-1.69, 3.59, 22.51], [-1.69, 2.39, 24.2], [-3.38, 1.2, 24.2], [-3.37, 4.77, 25.89], [-1.68, 3.58, 25.87], [-1.67, 2.33, 27.51], [-3.36, 1.18, 27.58], [-3.34, 4.78, 29.29], [-1.67, 3.54, 29.14], [-5.07, 2.12, 7.68], [-0.0, 1.12, 7.15], [-0.0, 4.78, 8.98], [-5.07, 3.61, 8.99], [-5.07, 2.38, 10.69], [-6.76, 1.19, 10.68], [0.0, 0.0, 12.37], [-5.07, 3.59, 12.37], [-5.07, 2.39, 14.06], [0.0, 1.2, 14.06], [0.0, 0.0, 15.75], [-5.07, 3.59, 15.75], [-5.07, 2.39, 17.44], [0.0, 1.2, 17.44], [0.0, 4.78, 19.13], [-5.07, 3.59, 19.13], [-5.07, 2.39, 20.82], [0.0, 1.2, 20.82], [0.0, 0.0, 22.51], [-5.07, 3.59, 22.51], [-5.07, 2.39, 24.2], [0.0, 1.2, 24.2], [-6.75, 4.76, 25.89], [-5.06, 3.57, 25.88], [-5.06, 2.36, 27.55], [-6.73, 1.18, 27.59], [-0.04, 0.13, 29.35], [-5.01, 3.61, 29.18], [-4.56, 3.6, 40.87], [-3.19, 0.41, 40.61], [-5.19, 1.21, 40.35], [-3.12, 1.99, 39.28], [-1.74, 0.41, 39.02], [-3.75, 4.38, 38.76], [-5.05, 1.21, 37.68], [-0.3, 0.41, 37.42], [-2.3, 1.21, 37.16], [-3.61, 4.38, 36.09], [-5.61, 0.41, 35.83], [-4.24, 1.99, 35.57], [-2.19, 1.21, 34.49], [-4.18, 0.39, 34.24], [-6.15, 1.2, 33.97], [-4.12, 2.0, 32.91], [-2.69, 0.43, 32.61], [-4.71, 4.38, 32.37], [-6.09, 1.13, 31.19], [-1.26, 0.45, 31.12], [-3.2, 1.26, 30.85], [-1.18, 1.21, 40.87], [-6.57, 2.8, 40.61], [-1.81, 3.6, 40.35], [-6.5, 4.38, 39.28], [-5.12, 2.8, 39.02], [-0.37, 1.99, 38.76], [-1.67, 3.6, 37.68], [-3.68, 2.8, 37.42], [-5.68, 3.6, 37.16], [-0.23, 1.99, 36.09], [-2.23, 2.8, 35.83], [-0.86, 4.38, 35.57], [-5.57, 3.59, 34.49], [-0.81, 2.77, 34.27], [-2.79, 3.6, 33.96], [-0.72, 4.38, 32.92], [-6.05, 2.77, 32.57], [-1.29, 2.02, 32.39], [-2.67, 3.63, 31.28], [-4.75, 2.72, 31.1], [-6.7, 3.55, 30.8]], "largest_force_eV_per_A": 0.04}, "notes_on_the_results": {"warnings": ["Alone, the slab of BAs has states deep in its gap, as a face that isn't fully reconstructed does. Its bare levels, the dipole and the work may therefore be far from a real surface's, and so may the line-up where the crystals hardly bond."]}, "run_times": ["structure search with the learned potential PET-MAD and D3 (98 atoms): 151 s on 16 vCPUs (Intel Xeon).", "r²SCAN+rVV10 potentials and edges of a bulk crystal in our DFT code (2 atoms): 4 s on 16 vCPUs (AMD EPYC).", "HSE06 band edges of a bulk crystal in our DFT code (2 atoms): 8 s on 16 vCPUs (Intel Xeon).", "r²SCAN+rVV10 relaxation of a slab in our DFT code, 3 runs (42 to 98 atoms): 60 to 4,507 s each on 16 vCPUs (Intel Xeon).", "r²SCAN+rVV10 single point of a slab in our DFT code, 3 runs (42 to 98 atoms): 97 to 1,293 s each on 16 vCPUs (Intel Xeon)."]}